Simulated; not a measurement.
{"subject": "Segregation of Nb to the Σ5 (310)[001] symmetric tilt boundary of Ir (fcc)", "series": ["Guests at the Σ5 (310)[001] symmetric tilt boundary of Ir (fcc), in which the guest changes", "Nb at the grain boundaries of Ir (fcc), in which the boundary changes", "Nb at the Σ5 (310)[001] symmetric tilt boundary of fcc metals, in which the host changes"], "method": "Plane-wave PAW r²SCAN, at a cutoff of 570 eV, with no spin–orbit coupling, zero-point energy or entropy. The periodic cell has 176 sites and one guest for every 0.94 nm² of the boundary, 9.8 Å from its images. Its size is fixed, and its second boundary, whose atoms are held, is 13.8 Å away. The learned potential PET-MAD proposed forms at the boundary from 21 starts. r²SCAN relaxed 6 of those forms, mostly the likeliest to be lowest. The perfect crystal, in a cell of 108 sites, was searched likewise. The starts had the guest both on sites and in holes, and an atom that it replaces goes to the perfect crystal. A guest beside a vacancy wasn't tried, and a large one may lie lower there. Relaxations ran to 0.015 eV/Å, looser than the program's default, on 4 k-points with a Gaussian smearing of 0.25 eV. Each energy is a single point on 23 k-points, at a smearing of 0.15 eV, with a search for lower electronic states, extrapolated to no smearing. In those the program solves a few k-points and interpolates to the rest, which isn't its default, and the search's trials take a coarser mesh. The other cells' meshes are about as dense. The other methods are such single points on r²SCAN's lowest structures, scaled to their own volume of Ir: PBEsol (330 eV, lengths × 0.9959) and RPBE (330 eV, lengths × 1.011). Neighbours are an element's atoms up to 1.25 times as far as its nearest. A segregation energy is a form's energy less that of the guest's lowest form in the perfect crystal, so a negative one means that the boundary binds it. Whether the guest would dissolve or precipitate isn't tested.", "known_errors": "In our tests on 14 cases in metals, twice the area moved the lowest segregation energy by 0.04 eV on average (6% of the mean size, and at most 0.20 eV), and the change in the work of separation by 0.05 eV on average (5% of the mean size, and at most 0.39 eV). Harder searches on other potentials found a form over 0.05 eV lower, in the bulk or at the boundary, in none of 40 random cases, and on the faces in 1 of 40.", "lab_check": "This sort missed its lab check, of segregation energies in metals. Differences between guests' enthalpies in one metal were off by 0.43 eV, or 139% of their measured size. The median of three of our higher-energy boundaries stood for a polycrystal. Ours is the lowest site's energy at 0 K, while a measurement is made hot, and averages over many sites.", "clean_boundary": {"method": "r²SCAN", "crystal": "fcc", "sigma": 5, "disorientation_deg": 36.87, "energy_J_m2": 1.66, "excess_volume_A": 0.41, "work_of_separation_J_m2": 5.01, "roomiest_hole_radius_A": 2.13, "roomiest_hole_radius_in_the_bulk_A": 1.92, "repeat_in_coincidence_cells": 1, "found_by": "A search of 1,660 trials on interatomic potentials, ranked by the learned PET-MAD, varied the grains' slide, the boundary's number of atoms and its repeat, at the crystal's composition. r²SCAN relaxed the lowest candidates, and this is the lowest of those that ended soundly, or the simplest that ties with it."}, "doubts": ["Some of these results are doubtful; see the notes after them."], "in_the_perfect_crystal": [{"form": "in place of Ir", "r²SCAN": {"site_without_the_guest": {"neighbours": "12 Ir at a mean 2.72 Å", "Voronoi_volume_A3": 14.2}, "guest_to_neighbours_A": {"Ir": [2.72, 2.72, 2.72, 2.72, 2.72, 2.72, 2.72, 2.72, 2.72, 2.72, 2.72, 2.72]}, "guest_Voronoi_volume_A3": 14.2, "largest_move_of_the_host_A": 0.03, "guest_Bader_charge_e": 1.64}}], "at_the_boundary": [{"form": "in place of Ir, 3.5 Å from the plane (the tightest site)", "such_places_per_nm2": 8.56, "r²SCAN": {"site_without_the_guest": {"neighbours": "12 Ir at a mean 2.71 Å", "Voronoi_volume_A3": 14.1}, "guest_to_neighbours_A": {"Ir": [2.64, 2.65, 2.7, 2.71, 2.71, 2.71, 2.74, 2.74, 2.77, 2.78, 2.78, 2.8]}, "guest_Voronoi_volume_A3": 14.3, "largest_move_of_the_host_A": 0.07, "guest_Bader_charge_e": 1.66, "segregation_energy_eV": -0.34}}, {"form": "in place of Ir, 1.1 Å from the plane (the roomiest site)", "such_places_per_nm2": 8.56, "r²SCAN": {"site_without_the_guest": {"neighbours": "10 Ir at a mean 2.75 Å", "Voronoi_volume_A3": 16.6}, "guest_off_that_site_A": 0.32, "guest_to_neighbours_A": {"Ir": [2.73, 2.74, 2.77, 2.77, 2.78, 2.85, 2.85, 2.9, 2.91, 2.99, 3.17, 3.39, 3.4]}, "guest_Voronoi_volume_A3": 17.3, "largest_move_of_the_host_A": 0.11, "guest_Bader_charge_e": 1.64, "segregation_energy_eV": -0.3}}, {"form": "in place of Ir, 2.3 Å from the plane", "such_places_per_nm2": 8.56, "r²SCAN": {"site_without_the_guest": {"neighbours": "11 Ir at a mean 2.70 Å", "Voronoi_volume_A3": 14.8}, "guest_to_neighbours_A": {"Ir": [2.6, 2.6, 2.7, 2.71, 2.72, 2.72, 2.72, 2.81, 2.83, 2.86, 2.86, 3.24]}, "guest_Voronoi_volume_A3": 15.2, "largest_move_of_the_host_A": 0.09, "guest_Bader_charge_e": 1.65, "segregation_energy_eV": -0.17}}, {"form": "in place of Ir, 2.9 Å from the plane", "such_places_per_nm2": 8.56, "r²SCAN": {"site_without_the_guest": {"neighbours": "12 Ir at a mean 2.71 Å", "Voronoi_volume_A3": 14.2}, "guest_to_neighbours_A": {"Ir": [2.68, 2.68, 2.69, 2.69, 2.7, 2.7, 2.74, 2.74, 2.74, 2.75, 2.75, 2.78]}, "guest_Voronoi_volume_A3": 14.2, "largest_move_of_the_host_A": 0.07, "guest_Bader_charge_e": 1.63, "segregation_energy_eV": 0.11}}, {"form": "in place of Ir, 1.8 Å from the plane", "such_places_per_nm2": 8.56, "r²SCAN": {"site_without_the_guest": {"neighbours": "10 Ir at a mean 2.67 Å", "Voronoi_volume_A3": 14.9}, "guest_to_neighbours_A": {"Ir": [2.49, 2.63, 2.7, 2.71, 2.72, 2.72, 2.76, 2.76, 2.76, 2.78]}, "guest_Voronoi_volume_A3": 15.4, "largest_move_of_the_host_A": 0.12, "guest_Bader_charge_e": 1.62, "segregation_energy_eV": 0.21}}, {"form": "in place of Ir, 0.6 Å from the plane", "such_places_per_nm2": 8.56, "r²SCAN": {"site_without_the_guest": {"neighbours": "9 Ir at a mean 2.68 Å", "Voronoi_volume_A3": 15.4}, "guest_to_neighbours_A": {"Ir": [2.5, 2.65, 2.65, 2.7, 2.71, 2.77, 2.77, 2.83, 2.83]}, "guest_Voronoi_volume_A3": 15.8, "largest_move_of_the_host_A": 0.09, "guest_Bader_charge_e": 1.58, "segregation_energy_eV": 0.48}}], "lowest_form": {"segregation_energy_eV": {"r²SCAN": -0.34, "RPBE": -0.3}, "agreement": "The methods agree on the sign. In r²SCAN and RPBE the boundary binds the guest. They span 0.04 eV, or 12% of the largest."}, "cohesion": {"method": "The cell is parted at the weakest cut that was found for the clean boundary (others may be as weak) by 13 Å of vacuum, with a dipole correction, and relaxed. The change in the work of separation is the guest's energy on the faces less that in its lowest form at the boundary (Rice and Wang's measure), so a positive one strengthens it and a negative one embrittles it. This is ideal brittle parting, with no plasticity, and it matters only as far as the guest gathers there. r²SCAN relaxed 3 of the potential's forms on the faces. Some places that would also draw an added Ir atom out of the perfect crystal aren't counted for an added guest.", "lab_check": "This sort passed its lab check, of the sign of a guest's effect on cohesion in metals. Most of those measurements are loose, and the size of the change is unchecked.", "with_the_guest_in_its_lowest_form_on_or_just_under_either_face": {"form": "in place of Ir, 2.8 Å beneath the outermost plane of a face", "r²SCAN": {"site_without_the_guest": {"neighbours": "12 Ir at a mean 2.70 Å", "Voronoi_volume_A3": 14.0}, "guest_to_neighbours_A": {"Ir": [2.61, 2.68, 2.68, 2.68, 2.69, 2.69, 2.73, 2.73, 2.77, 2.78, 2.78, 2.78]}, "guest_Voronoi_volume_A3": 14.1, "largest_move_of_the_host_A": 0.06, "guest_Bader_charge_e": 1.67, "change_in_work_function_eV": -0.05, "segregation_energy_eV": -0.3}, "change_in_work_of_separation_eV_per_guest": {"r²SCAN": 0.04, "RPBE": 0.03}, "at_this_coverage": {"r²SCAN": {"J_m2": 0.01, "percent_of_the_clean_work": 0.1}}, "agreement": "In r²SCAN and RPBE the value is within 0.05 eV of zero."}, "with_the_guest_left_where_that_cut_finds_it": "the same form"}, "structure": {"about": "The lowest form at the boundary, relaxed in r²SCAN, in Å, from the guest outwards. The boundary is normal to z.", "cell": [[7.69, 6.079, 0.0], [-7.69, 6.079, 0.0], [0.0, 0.0, 27.56]], "atoms": "Nb 0.00 0.00 0.00; Ir 1.97 0.60 1.66; Ir -1.97 0.60 1.66; Ir 0.00 -1.25 2.40; Ir 0.00 2.47 1.12; Ir 1.92 -1.84 0.53; Ir -1.92 -1.84 0.53; Ir -1.91 1.82 -0.75; Ir 1.91 1.82 -0.74; Ir 0.00 -2.44 -1.31; Ir 1.92 -0.62 -1.92; Ir -1.92 -0.62 -1.92; Ir 0.00 1.19 -2.54; Ir 0.00 -3.63 1.13; Ir -3.84 0.01 -0.10; Ir 3.84 0.01 -0.10; Ir 0.00 3.63 -1.31; Ir 0.00 -1.24 -3.73; Ir -1.92 -0.12 4.05; Ir 1.92 -0.12 4.05; Ir -1.92 2.94 2.86; Ir 1.92 2.95 2.86; Ir 3.82 2.43 1.13; Ir -3.83 2.43 1.13; Ir 3.85 -1.23 2.35; Ir -3.85 -1.23 2.35; Ir 1.94 -3.16 2.85; Ir -1.94 -3.16 2.85; Ir 1.92 4.24 0.53; Ir -1.92 4.24 0.53; Ir -3.82 -2.43 -1.32; Ir 3.82 -2.43 -1.32; Ir -1.92 -4.26 -0.74; Ir 1.93 -4.26 -0.74; Ir -3.84 1.21 -2.53; Ir 3.84 1.20 -2.53; Ir -1.92 3.04 -3.16; Ir 1.92 3.04 -3.16; Ir -1.92 -3.04 -3.16; Ir 1.92 -3.04 -3.16; Ir -1.92 0.60 -4.36; Ir 1.92 0.60 -4.36; Ir 0.00 1.82 4.54; Ir 0.00 4.93 2.39; Ir -3.86 -1.25 -3.75; Ir 0.00 -4.90 -2.54; Ir 3.86 -1.25 -3.75; Ir 0.00 2.43 -5.00; Ir 0.00 -0.61 5.76; Ir 5.76 0.60 1.63; Ir -5.77 0.60 1.63; Ir 0.00 -6.07 -0.10; Ir 5.76 -0.62 -1.92; Ir -5.76 -0.62 -1.92; Ir 0.00 4.83 -3.73; Ir 1.92 -2.46 5.26; Ir -1.92 -2.46 5.26; Ir 0.00 -0.02 -6.15; Ir -1.92 -1.83 -5.58; Ir 0.00 -3.66 -4.98; Ir 1.92 -1.83 -5.58; Ir -3.84 1.81 4.53; Ir 3.84 1.82 4.53; Ir 0.00 -4.26 4.53; Ir 1.92 3.63 5.26; Ir -1.92 3.63 5.26; Ir -3.84 2.41 -4.98; Ir 3.85 2.41 -4.98; Ir -1.92 1.19 6.36; Ir 1.92 1.19 6.36; Ir 3.85 -0.61 5.76; Ir -3.85 -0.61 5.76; Ir -5.76 -0.11 4.04; Ir 5.77 -0.11 4.04; Ir -5.77 0.60 -4.36; Ir -3.84 -0.02 -6.15; Ir 3.84 -0.02 -6.16; Ir 5.77 0.60 -4.36; Ir -1.93 4.25 -5.58; Ir 1.93 4.25 -5.58; Ir -1.92 1.79 -6.80; Ir 1.92 1.79 -6.80; Ir 0.00 -3.04 6.99; Ir 0.00 3.04 6.99; Ir 0.00 -2.44 -7.42; Ir 0.00 5.47 5.76; Ir -1.92 -1.23 7.63; Ir 1.93 -1.23 7.63; Ir 0.00 0.59 8.20; Ir -1.92 -4.29 -6.80; Ir 1.92 -4.29 -6.80; Ir 0.00 3.64 -7.42; Ir -1.92 -0.64 -8.02; Ir 1.93 -0.64 -8.02; Ir -3.84 -3.04 6.99; Ir 3.85 -3.04 6.99; Ir 0.00 1.21 -8.53; Ir 0.00 6.06 -6.15; Ir 5.77 1.19 6.36; Ir -5.77 1.19 6.36; Ir -3.84 -2.44 -7.42; Ir 3.85 -2.44 -7.42; Ir -3.84 0.59 8.20; Ir 3.85 0.59 8.20; Ir -1.92 2.42 8.81; Ir 1.92 2.42 8.81; Ir -3.84 1.21 -8.53; Ir 3.85 1.21 -8.53; Ir 0.00 -1.85 9.42; Ir -5.77 -1.23 7.63; Ir 5.77 -1.23 7.63; Ir 1.92 -3.66 8.80; Ir -1.92 -3.66 8.80; Ir 0.00 -1.13 -9.75; Ir 0.00 -4.87 -8.53; Ir 0.00 -5.49 8.20; Ir -5.76 -0.64 -8.02; Ir 5.77 -0.64 -8.02; Ir -1.92 3.01 -9.25; Ir 1.93 3.01 -9.25; Ir -1.92 -3.07 -9.25; Ir 1.93 -3.07 -9.25; Ir -1.92 0.00 10.05; Ir 1.92 0.00 10.05; Ir 0.00 4.23 9.42; Ir -3.84 -1.85 9.42; Ir 3.85 -1.85 9.42; Ir -3.84 -1.13 -9.75; Ir 3.85 -1.13 -9.75; Ir 0.00 1.79 10.62; Ir 0.00 4.95 -9.75; Ir 0.00 1.91 -10.93; Ir -3.84 1.79 10.62; Ir 3.85 1.79 10.62; Ir 0.00 -4.29 10.62; Ir -1.92 -0.03 -11.43; Ir 1.93 -0.03 -11.43; Ir -5.77 0.00 10.05; Ir 5.77 0.00 10.05; Ir -1.92 -2.44 11.25; Ir 1.92 -2.44 11.25; Ir 0.00 -4.17 -10.93; Ir -3.84 1.91 -10.93; Ir 3.85 1.91 -10.93; Ir 0.00 -0.63 11.87; Ir -1.92 3.63 11.25; Ir 1.92 3.63 11.25; Ir 0.00 -1.83 -12.15; Ir -3.84 -0.63 11.87; Ir 3.85 -0.63 11.87; Ir -1.92 1.20 12.47; Ir 1.93 1.20 12.47; Ir -5.76 -0.03 -11.43; Ir 5.77 -0.03 -11.43; Ir 0.00 4.25 -12.15; Ir -3.84 -1.83 -12.15; Ir 3.85 -1.83 -12.15; Ir -1.92 2.40 -12.65; Ir 1.93 2.40 -12.65; Ir 0.00 5.45 11.87; Ir 0.00 0.60 -13.25; Ir -1.92 -3.68 -12.65; Ir 1.93 -3.68 -12.65; Ir 0.00 3.01 13.04; Ir 0.00 -3.07 13.04; Ir -5.76 1.20 12.47; Ir 5.77 1.20 12.47; Ir -3.84 0.60 -13.25; Ir 3.85 0.60 -13.25; Ir -1.92 -1.25 13.68; Ir 1.93 -1.25 13.68; Ir -3.84 3.01 13.04; Ir 3.85 3.01 13.04; Ir 0.00 -5.48 -13.25; Ir -5.77 -1.25 13.68; Ir 5.77 -1.25 13.68"}, "notes_on_the_results": {"doubts": ["In PBEsol, at the boundary, there's no value. Another form or spin state lies over 0.05 eV below r²SCAN's lowest there, in that method."]}, "run_times": ["relaxations with the learned potential PET-MAD, which propose the guest's sites, 3 runs (108 to 176 atoms): 118 to 251 s each on 16 vCPUs (AMD EPYC).", "r²SCAN relaxation, 4 runs (108 to 109 atoms): 135 to 744 s each on 8 vCPUs (AMD EPYC, Intel Xeon).", "r²SCAN single point, with a search for lower electronic states, in the DFT code, 2 runs (108 atoms): 302 to 484 s each on 16 vCPUs (AMD EPYC).", "PBEsol stresses of the perfect crystal, for its lattice, in the DFT code (1 atoms): 5 s on 16 vCPUs (AMD EPYC).", "PBEsol single point, with a search for lower electronic states, in the DFT code, 2 runs (108 atoms): 139 to 460 s each on 8 vCPUs (AMD EPYC, Intel Xeon).", "RPBE stresses of the perfect crystal, for its lattice, in the DFT code (1 atoms): 5 s on 16 vCPUs (AMD EPYC).", "RPBE single point, with a search for lower electronic states, in the DFT code, 2 runs (108 atoms): 145 to 365 s each on 8 vCPUs (AMD EPYC, Intel Xeon).", "r²SCAN relaxation, 5 runs (176 atoms): 16 to 25 s each on one H100.", "r²SCAN relaxation, 7 runs (176 atoms): 395 to 847 s each on 16 vCPUs (AMD EPYC, AMD EPYC 9755, Intel Xeon).", "r²SCAN single point, with a search for lower electronic states, in the DFT code, 2 runs (176 atoms): 64 to 105 s each on one H200.", "r²SCAN single point, with a search for lower electronic states, in the DFT code, 8 runs (176 atoms): 67 to 129 s each on one H100.", "PBEsol single point, with a search for lower electronic states, in the DFT code, 2 runs (176 atoms): 32 to 40 s each on one H100.", "PBEsol single point, with a search for lower electronic states, in the DFT code (176 atoms): 29 s on one H200.", "RPBE single point, with a search for lower electronic states, in the DFT code, 2 runs (176 atoms): 33 to 38 s each on one H100.", "RPBE single point, with a search for lower electronic states, in the DFT code (176 atoms): 31 s on one H200.", "r²SCAN relaxation (176 atoms): 18 s on one H200.", "PBEsol single point, with a search for lower electronic states, in the DFT code (176 atoms): 856 s on 16 vCPUs (AMD EPYC).", "RPBE single point, with a search for lower electronic states, in the DFT code (176 atoms): 926 s on 16 vCPUs (AMD EPYC)."]}